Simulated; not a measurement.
{"film": "amorphous In–Ge oxide (In:Ge = 5:1)", "defect": "an oxygen vacancy", "series": "Oxygen vacancies in amorphous In–Ge oxide (In:Ge = 5:1), from site to site", "method": "Plane-wave PAW DFT in our DFT code, at the one k-point (¼, ¼, ¼) and at the film's own fixed lattice. r²SCAN found the structures, with the middle of a smooth cutoff at 330 eV in the searches and then at 540 eV. HSE06, DD-PBE0 and HISS are single points at those structures, at 510 eV. DD-PBE0 has 1/ε∞ = 0.26 of exact exchange, by the film's calculated ε∞, and HISS is a double range-separated hybrid. An even number of electrons was relaxed without spin, and then tested for a lower magnetic state in r²SCAN, but in the hybrids only at saddles with a narrow gap. \"HSE06, relaxed\" is no single point, but has each structure converged again in HSE06. At each charge DFT relaxed starting structures about the site, and for a full shell that stayed there a learned potential proposed more. The lowest form at the site was taken, which needn't be the lowest in the cell. Where hops were searched, it then settled, step by step, into any lower minimum that it reaches with its electrons kept, either over less than 0.2 eV or, if that minimum is no hop away, by a way no higher than its lowest hop. Values are for the settled form unless they say otherwise. A vacancy lies at that O site of the perfect film which is left over when all O are matched to those by the least movement, so it can move while trapped electrons stay on some of the same metals. An ionised one often settles at another site, and its main level then includes that move. Annealing, which wasn't done, would let an ionised one find lower sites and the glass close up further about it, and so raise its levels. Where no other start held two electrons, some moved metals or an O by 1 to 3 Å to make room for them, and how fast such a form arises is unknown. A hop moves an O or H by over 1.5 Å to another site, or changes what an H is bonded to. It keeps any trapped electrons at every minimum and saddle on its way, and in r²SCAN has a barrier back of at least 0.15 eV. Its barrier is r²SCAN's highest saddle over the start, with no zero-point energy or correction for images. Where it has several, those within 0.1 eV of that one were tested too, and some lower ones, as where its prefactor is large. Its rate adds the waiting time over any of them that lengthens the wait by a quarter or more in some method. An untested one may still be the slowest. A rate is along that one way, and counts no time in any minimum but the start. A hop's end may fall further. A single hop may be undone, so these aren't the activation energies of diffusion. Climbing-image nudged elastic bands (NEBs) ran towards the likeliest neighbouring minima. A saddle was sought at each hump, and any that converged was relaxed down both sides, until saddles, or NEBs with no hump, joined the two ends, or a few rounds had run. The lowest hops found are given, with each sort of end in turn. Rates are from harmonic transition-state theory with quantum modes and no thermal expansion, times Skodje and Truhlar's tunnelling factor for a parabolic barrier. A prefactor is one saddle's rate divided by exp(−barrier/kT), so it includes the zero-point energy, which the barrier leaves out. Every method's rate has r²SCAN's prefactor, in which any other mode within 15 cm⁻¹ of zero counts as 15. The modes are the whole cell's, at the lower cutoff. Structures and charges are r²SCAN's. A metal counts as bonded to O and to H within 2.65 and 2.45 Å for In and 2.35 and 2.1 Å for Ge. A bond to O is broken or made if it passes that by 0.15 Å on both sides. Coordinates are in Å from the O, the vacant site, the H or the middle of two H.", "film's_making": "The film is modelled by 6 cubic and periodic cells of 155 atoms, with no surface and no hydrogen of their own. They're fully oxidised (In at +3, Ge at +4), so no cation dopes them, and they have no carriers. A learned potential cooled each from a melt, at 30 K/ps from 1,900 to 700 K, at no pressure. Its cations began mixed at random, and cells so small can't show whether they would separate. 1 more of this film's cells was dropped for beginning to crystallise. r²SCAN relaxed the cells to zero pressure, though a cube keeps a shear stress, mostly of 1 to 2 GPa, and aged them: it put a vacancy (neutral, and +2) or a proton at each O, or a hydride beside each metal atom, relaxed, undid that and relaxed again, and kept forms that were over 0.04 eV lower with no O–O or metal–metal bond. A wider search can still find lower ones. A sputtered or ALD film isn't made so, and its structure may differ.", "known_errors": "A random sample of defects was repeated, across some tens of amorphous oxides of In or Sn with various other cations. At the same structures, 55 r²SCAN barriers differed in VASP by 0.04 eV (root mean square; 5% of their mean). Against the RPA at the same structures, 227 barriers differed by 14% of their mean in r²SCAN, 8% in HSE06, 7% in DD-PBE0 and 18% in HISS (root mean squares). On average r²SCAN's were 7% lower, and HISS's 7% higher. The following tests are of the same methods in amorphous In–Ga–Zn oxides, and not in this film. At 34 sites r²SCAN's search was repeated with twice the effort and another seed. Of their 50 lowest barriers, 37 stayed within 0.05 eV. The rest moved by a median of 24%, and three several-fold, mostly as the defect began in another form. At the full cutoff and with opposite finite differences, 12 hops' r²SCAN prefactors moved by 0.08 of a decade (root mean square; 20%), but the harmonic approximation itself wasn't tested. Converged again in cells eight times as large, in r²SCAN at the lower cutoff, 61 barriers moved by 0.10 eV (root mean square; 12% of their mean), and most where the defect rearranges the film widely. Nine more had saddles whose filled level lay over r²SCAN's conduction edge or within 0.3 eV of it, and at least four of those ionised. Even with their electrons kept at the defect, the nine fell by 25% on average (17% in HSE06 at those structures), and two by over 75%. ", "lab_check": "Nothing that this method gives for defects in this film has been checked against measurements. Against six measured amorphous oxides with Sn or Mg, HSE06's gaps were on average 31% too narrow, and HISS's and DD-PBE0's 12 and 15% off (root mean squares). What follows is of the same method in oxides of In, Ga and Zn alone. We found no measured barrier or rate that is known to be this defect's, so these values are unchecked. Models of films' anneals and transistors' drift that were built on like calculations have missed their tests against measurements.", "cell": {"atoms": "In50 Ge10 O95", "side_Å": 12.7, "film's_density_g/cm³": 6.45}, "site": "cell 6, site 130 (In2Ge), an O that was chosen at random, apart from its cell's others, but its defect then led to a lower form of the cell, in which it needn't be a typical one", "charges": [{"charge": "+2", "start": {"vacant_O_site_in_the_perfect_film": {"its_metals_(and_how_many_O_each_has)": "Ge at 1.80 Å (5 O), In at 2.02 Å (5 O), In at 2.10 Å (5 O)", "Bader_charge_e": -1.3, "electron's_potential_energy_over_the_mean_at_O_eV": 0.41}}, "search": "11 relaxations at neighbouring places, 19 NEBs and 24 saddles", "hops": [{"hop": "the vacancy moves", "saddles_on_the_way": 2, "film's_change": {"furthest_move": "O by 2.30 Å", "move_over_0.5_Å": "11 O, 5 In and 1 Ge", "bonds_broken": "7 In–O", "bonds_made": "8 In–O"}, "saddle": {"its_unstable_mode_moves_most": "O", "moving_O's_metals": "Ge at 1.71 Å (4 O), In at 2.04 Å (5 O)", "atoms_within_3.5_Å_of_the_moving_O_xyz": "O 0.00 0.00 0.00; Ge -0.42 -1.63 -0.27; In 1.06 1.36 -1.09; O -2.11 -1.63 0.28; O 0.45 2.62 0.43; O 0.43 -2.49 1.01; O -0.13 -2.14 -1.92; In 2.36 -1.59 0.92; O 2.83 0.46 1.25; O -1.07 2.25 -1.93; In -2.92 0.59 1.38; O 2.75 -1.48 -1.11; O 1.26 0.60 -3.01", "imaginary_wavenumber_cm⁻¹": 94}, "end": {"metals_about_the_emptied_site": "In2Ge"}, "end_over_the_start_eV": {"r²SCAN": 0.63, "HSE06": 0.53, "DD-PBE0": 0.54, "HISS": 0.53}, "barrier_eV": {"DD-PBE0": 0.8, "HISS": 0.9}, "barrier's_range_across_methods": {"eV": 0.12, "percent_of_their_mean": 14}, "repeats": [{"method": "Exact exchange with RPA correlation in our DFT code, on r²SCAN's orbitals, with a screening cutoff of 200 eV and at the same k-point and structures. The program warns of so coarse a mesh, but in one InGaZnO₄ cell a 2×2×2 one moved a level and two barriers by under 0.01 eV (about 1% of a barrier).", "barrier_eV": 0.83}], "zero-point_change_eV": 0.0, "rates": {"100 °C": {"prefactor_THz": 44.0, "log10_of_the_rate_per_second": {"r²SCAN": 2.8, "HSE06": 3.1, "DD-PBE0": 2.9, "HISS": 1.5}, "range_in_decades": 1.6}, "250 °C": {"prefactor_THz": 50.0, "log10_of_the_rate_per_second": {"r²SCAN": 5.9, "HSE06": 6.2, "DD-PBE0": 6.0, "HISS": 5.1}, "range_in_decades": 1.1}, "400 °C": {"prefactor_THz": 52.0, "log10_of_the_rate_per_second": {"r²SCAN": 7.7, "HSE06": 7.9, "DD-PBE0": 7.7, "HISS": 7.0}, "range_in_decades": 0.9}}, "notes": ["At the saddle, relaxing in HSE06 led to another structure, with a move of 0.6 Å, so that has no value.", "At the end, relaxing in HSE06 led to another structure, with a move of 0.6 Å, so that has no value."]}, {"hop": "the vacancy moves", "saddles_on_the_way": 1, "film's_change": {"furthest_move": "O by 1.66 Å", "move_over_0.5_Å": "8 O and 6 In", "bonds_broken": "9 In–O and 1 Ge–O", "bonds_made": "5 In–O and 1 Ge–O"}, "saddle": {"its_unstable_mode_moves_most": "O", "moving_O's_metals": "In at 2.04 Å (5 O), In at 2.08 Å (5 O)", "atoms_within_3.5_Å_of_the_moving_O_xyz": "O 0.00 0.00 0.00; In 0.69 0.97 -1.65; In 1.31 -1.37 0.88; Ge -1.50 -2.02 -0.23; O -0.51 -2.35 1.20; O -2.61 -0.64 -0.34; O 2.20 0.42 1.78; O -1.27 1.80 -1.84; O 2.69 1.14 -0.44; O 2.00 -2.20 -0.87; In 1.62 2.46 1.00; O 0.53 -0.41 -3.18; O -0.90 -2.64 -1.76; In -2.03 2.67 -0.06; O 0.10 3.40 -0.22", "imaginary_wavenumber_cm⁻¹": 143}, "end": {"metals_about_the_emptied_site": "In3"}, "end_over_the_start_eV": {"r²SCAN": 0.05, "HSE06": -0.23, "DD-PBE0": -0.24, "HISS": -0.48, "HSE06, relaxed": -0.26}, "barrier_eV": {"r²SCAN": 0.87, "HISS": 0.76}, "barrier's_range_across_methods": {"eV": 0.11, "percent_of_their_mean": 13}, "zero-point_change_eV": 0.02, "rates": {"100 °C": {"prefactor_THz": 0.9, "log10_of_the_rate_per_second": {"r²SCAN": 0.1, "HSE06": 1.0, "DD-PBE0": 1.0, "HISS": 1.6, "HSE06, relaxed": 1.0}, "range_in_decades": 1.5}, "250 °C": {"prefactor_THz": 0.97, "log10_of_the_rate_per_second": {"r²SCAN": 3.6, "HSE06": 4.2, "DD-PBE0": 4.2, "HISS": 4.6, "HSE06, relaxed": 4.2}, "range_in_decades": 1.1}, "400 °C": {"prefactor_THz": 1.0, "log10_of_the_rate_per_second": {"r²SCAN": 5.5, "HSE06": 5.9, "DD-PBE0": 5.9, "HISS": 6.3, "HSE06, relaxed": 5.9}, "range_in_decades": 0.8}}}, {"hop": "the vacancy moves", "saddles_on_the_way": 3, "at_the_highest": "a rearrangement on the way", "film's_change": {"furthest_move": "O by 2.03 Å", "move_over_0.5_Å": "12 O and 3 In", "bonds_broken": "7 In–O", "bonds_made": "9 In–O"}, "saddle": {"its_unstable_mode_moves_most": "O", "moving_O's_metals": "Ge at 1.70 Å (4 O), In at 2.04 Å (5 O)", "atoms_within_3.5_Å_of_the_moving_O_xyz": "O 0.00 0.00 0.00; Ge -0.49 -1.62 -0.22; In 1.21 1.30 -1.01; O -2.24 -1.40 0.09; O 0.59 2.54 0.52; O 0.35 -2.46 1.09; O -0.10 -2.20 -1.83; In 2.34 -1.63 0.98; O -0.87 2.23 -1.86; O 2.84 0.42 1.33; In -2.93 0.57 1.29; O 1.38 0.53 -2.95; O 2.81 -1.60 -1.01", "imaginary_wavenumber_cm⁻¹": 92}, "end": {"metals_about_the_emptied_site": "Ge2"}, "end_over_the_start_eV": {"r²SCAN": 0.65, "HSE06": 0.59, "DD-PBE0": 0.6, "HISS": 0.65, "HSE06, relaxed": 0.58}, "barrier_eV": {"r²SCAN": 0.93, "HSE06": 0.96, "DD-PBE0": 0.97, "HISS": 1.13, "HSE06, relaxed": 0.95}, "barrier's_range_across_methods": {"eV": 0.2, "percent_of_their_mean": 20}, "zero-point_change_eV": -0.02, "rates": {"100 °C": {"prefactor_THz": 33.0, "log10_of_the_rate_per_second": {"r²SCAN": 1.0, "HSE06": 0.6, "DD-PBE0": 0.3, "HISS": -1.7, "HSE06, relaxed": 0.7}, "range_in_decades": 2.7}, "250 °C": {"prefactor_THz": 33.0, "log10_of_the_rate_per_second": {"r²SCAN": 4.6, "HSE06": 4.3, "DD-PBE0": 4.1, "HISS": 2.7, "HSE06, relaxed": 4.4}, "range_in_decades": 1.9}, "400 °C": {"prefactor_THz": 34.0, "log10_of_the_rate_per_second": {"r²SCAN": 6.6, "HSE06": 6.4, "DD-PBE0": 6.2, "HISS": 5.1, "HSE06, relaxed": 6.4}, "range_in_decades": 1.5}}}]}, {"charge": "0", "start": {"vacant_O_site_in_the_perfect_film": {"its_metals_(and_how_many_O_each_has)": "Ge at 1.80 Å (5 O), In at 2.02 Å (5 O), In at 2.10 Å (5 O)", "Bader_charge_e": -1.3, "electron's_potential_energy_over_the_mean_at_O_eV": 0.41}, "trapped_electrons": {"of_the_highest_filled_level": "In with 4 O has 16% (and gains 0.45 e), Ge with 4 O has 14% (and gains 0.56 e)", "closest_of_those_metals": "In–Ge at 2.81 Å, against 3.55 in the perfect film"}}, "search": "12 relaxations at neighbouring places, 15 NEBs and 10 saddles", "ionising": "It can give electrons to the conduction band. In r²SCAN the lowest such way found has its top 0.00 eV over the start. That is only an upper bound, and has no rate, since the band lies well over its true edge at this k-point.", "hops": "None with a converged saddle and its electrons trapped all the way was found within about 3.5 eV, which doesn't show that there is none.", "notes": ["The search went on past any minimum in which its electrons stayed on the same two metals, or in the same lone pair of a Sn, Sb or Ge, and counted that as its own site."]}], "note_on_the_runs": "A run of rough relaxations has up to four, with the time of all and the steps of the longest.", "run_times": ["rough r²SCAN relaxations of a search, in our DFT code, 6 runs (154 atoms): 384 to 972 s each on 4 vCPUs (AMD EPYC, Intel Xeon).", "rough r²SCAN bands, with their saddles and descents, in our DFT code, 34 runs (154 atoms): 252 to 2,517 s each on 4 vCPUs (AMD EPYC, AMD EPYC 9755, Intel Xeon).", "r²SCAN saddle search and single point, in our DFT code, 3 runs (154 atoms): 186 to 268 s each on 8 vCPUs (AMD EPYC, Intel Xeon).", "single points in HSE06, DD-PBE0, HISS, with the search for lower states, in our DFT code, 6 runs (154 atoms): 35 to 44 s each on one H100.", "HSE06 saddle search and single point, in our DFT code, 3 runs (154 atoms): 26 to 47 s each on one H100.", "r²SCAN relaxation and single point, in our DFT code, 4 runs (154 atoms): 142 to 251 s each on 8 vCPUs (AMD EPYC, AMD EPYC 9755).", "HSE06 relaxation and single point, in our DFT code, 3 runs (154 atoms): 21 to 24 s each on one H100.", "the whole cell's rough r²SCAN force constants, by finite differences, in our DFT code, 4 runs (154 atoms): 132 to 147 s each on one H100.", "single point with r²SCAN, then the RPA, in our DFT code, 2 runs (154 atoms): 81 to 84 s each on one H100."]}